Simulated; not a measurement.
{"material": "Fm-3m TaC(100) on R-3m Cs₂O(0001)", "family": "metals on semiconductors and insulators", "design": {"substrate": "Cs2O", "film": "TaC", "fit": 1}, "method": "One abrupt interface between two stoichiometric slabs in vacuum, at 0 K, with the film strained to the substrate. Indices are on the axes of each space group's standard setting. Each crystal was relaxed beforehand in r²SCAN+rVV10 in VASP. The learned potential PET-MAD ranked its faces and endings, and with D3 chose the arrangement, and but for magnetic metals and some other magnets set the film's thinning and inner displacements and each slab's far face, which DFT holds as they are. r²SCAN+rVV10 in our DFT code (PAW, 480 eV, dipole correction) relaxed up to 6 Å on each side of the interface, and the same atoms of each slab alone, for up to three pairs of endings. The values are those of the pair with the highest work of separation less the cost of its two cuts, which is the potential's less what the bare slabs gain in DFT. Band edges are those of the unstrained bulk crystals in HSE06, plus any spin–orbit shift from r²SCAN in VASP, lined up by the atoms' potentials in each slab's middle, and followed to the interface along any field there.", "check_against_measurements": {"summary": "The barriers were compared with published measurements on 249 pairs, whatever face was measured and with a pair's two barriers related by its measured gap, and were 0.45 eV off for electrons and 0.53 for holes (root mean square), with the largest misses on wide gaps. Their differences between two substrates under one metal beat predicting none, though for electrons only narrowly without the gaps of over 5 eV, but those between two metals on one substrate didn't: they were 0.44 eV off against 0.38, though 70% of those measured at 0.2 eV or more had the right sign. The works were compared with those of 62 pairs, mostly from liquid drops on ceramics or glass and then raised by 28% (the median by which the solid metals' calculated surface energies exceed their liquids' measured surface tensions), and were 0.76 J/m² too high on average, most of all on nitrides, SiC and diamond, and their differences were worse than predicting none (1.04 against 0.54 J/m²). The dipole is unchecked. Where two metals' barriers were calculated to differ by 0.65 eV or more, the measured difference was typically a third of that, so a ranking of metals is the calculation's, and may not hold in real contacts. The 25 electron barriers that were calculated at 0.6 eV or less, with 1.5 eV or more for holes, were 0.5 eV too low on average. About a fifth of the library was added after this comparison: most of its magnets, ordered alloys and semimetals, every crystal of over 24 atoms, and those with Pr, Nd or a noble gas. Eleven electron barriers with those metals, seven of them Cr's, were then 0.77 eV off, or 0.43 without Cr on BN, which was 2.2 eV too low. Three more were stopped unfinished.", "properties": {"electron barrier": {"bar": "missed, with an error in a change of substrate of 0.63 eV, against a bar of 0.40 and 1.31 for predicting no change", "least_change_taken_as_resolved": "0.65 eV"}, "hole barrier": {"bar": "missed, with an error in a change of substrate of 0.80 eV, against a bar of 0.40 and 1.71 for predicting no change", "least_change_taken_as_resolved": "0.8 eV"}}, "failed": {"a barrier's change between two metals on one substrate": "an error of 0.44 eV, against a bar of 0.40 and 0.38 for predicting no change", "work of separation": "an error in a change of 1.04 J/m², against a bar of 0.45 and 0.54 for predicting no change"}}, "warnings": ["Nothing tests how far the two crystals would react in time, or whether this interface could be grown. Other faces, endings or oxygen contents can give very different values."], "caution": "Some of these results are doubtful; see the notes after them.", "substrate": {"formula": "Cs2O", "space_group": "R-3m", "lattice_lengths_A": [4.155, 4.155, 19.272], "face": "(0001)", "cells_in_the_ending": 1, "outer_planes_before_relaxing": "Cs, O at 1.5 Å", "on_the_relaxed_bare_face": "each element's outermost atom lies at a depth of 0.0 Å for Cs and 1.5 Å for O", "hse06_gap_eV": 2.27, "r2scan_rvv10_gap_without_spin_orbit_coupling_eV": 1.58, "spin_orbit_coupling_included": true, "bare_ionisation_energy_eV": 2.24, "bare_electron_affinity_eV": -0.03}, "film": {"formula": "TaC", "space_group": "Fm-3m", "lattice_lengths_A": [4.455, 4.455, 4.455], "face": "(100)", "cells_in_the_ending": 1, "outer_planes_before_relaxing": "TaC, TaC at 2.2 Å", "on_the_relaxed_bare_face": "each element's outermost atom lies at a depth of 0.0 Å for C and 0.2 Å for Ta", "note": "The lattice lengths are the unstrained crystal's, and the bare levels the strained film's.", "bare_work_function_eV": 3.7}, "fit": "12 cells of TaC(100) on 8 of Cs₂O(0001), with [01-3] along [10-10], in 119.6 Å² and 216 atoms; the film is strained by +5.0% and −4.4% in the plane and +0.0% along its normal", "values": {"electron_barrier_eV": 1.73, "hole_barrier_eV": 0.54, "work_of_separation_J_per_m2": 0.46, "shortest_distance_across_A": 3.5, "interface_dipole_eV": 2.0}, "standard_errors": {}, "definitions": {"electron_barrier_eV": "The substrate's conduction edge less the Fermi level.", "hole_barrier_eV": "The Fermi level less the substrate's valence edge.", "work_of_separation_J_per_m2": "The energy to part the interface into two relaxed slabs, with the film still strained.", "shortest_distance_across_A": "The shortest distance between an atom of the substrate and one of the film.", "interface_dipole_eV": "How far joining raises the film's levels against the substrate's, from where a common vacuum level puts them."}, "search": ["the learned potential PET-MAD, with D3's dispersion, relaxed 32 placings, and has a work of separation of 0.53 J/m² for this one", "Cs₂O ends, before relaxing and in one cell of its face, in Cs, O at 1.5 Å", "TaC ends, before relaxing and in one cell of its face, in TaC, TaC at 2.2 Å"], "other_endings": [], "bonding": "shortest distance across 3.50 Å (C–Cs, the film's atom first); contacts within 1.17 times their covalent radii and 0.7 Å of both atoms' shortest: C–Cs 5.9 per nm² at 3.50–3.74 Å, Ta–Cs 10.9 per nm² at 3.63–4.22 Å", "structure": {"cell_A": [[0.0, 7.196, 0.0], [-16.619, 0.0, 0.0], [0.0, 0.0, 44.8]], "symbols": "Cs O Cs Cs O Cs Cs O Cs Cs O Cs Cs O Cs Cs O Cs Cs O Cs Cs O Cs Cs O Cs Cs O Cs Cs O Cs Cs O Cs Cs O Cs Cs O Cs Cs O Cs Cs O Cs Cs O Cs Cs O Cs Cs O Cs Cs O Cs Cs O Cs Cs O Cs Cs O Cs Cs O Cs Ta C Ta C Ta C Ta C Ta C Ta C Ta C Ta C Ta C Ta C Ta C Ta C Ta C Ta C Ta C Ta C Ta C Ta C Ta C Ta C Ta C Ta C Ta C Ta C Ta C Ta C Ta C Ta C Ta C Ta C Ta C Ta C Ta C Ta C Ta C Ta C Ta C Ta C Ta C Ta C Ta C Ta C Ta C Ta C Ta C Ta C Ta C Ta C Ta C Ta C Ta C Ta C Ta C Ta C Ta C Ta C Ta C Ta C Ta C Ta C Ta C Ta C Ta C Ta C Ta C Ta C Ta C Ta C Ta C Ta C Ta C Ta C", "substrate_atoms": 72, "positions_from_the_learned_potential_A": [[-10.38, 3.6, 7.26], [-12.47, 2.41, 8.81], [-10.38, 1.2, 10.28], [-12.46, 2.4, 13.59], [-10.39, 1.2, 15.11], [-12.46, 0.0, 16.63], [-10.38, 1.18, 19.8], [-12.46, 7.16, 21.17], [-12.46, 2.39, 22.78], [-12.46, 0.0, 7.26], [-14.54, 6.01, 8.81], [-12.46, 4.8, 10.28], [-14.54, 6.0, 13.59], [-12.46, 4.8, 15.11], [-14.54, 3.6, 16.63], [-12.45, 4.76, 19.79], [-14.55, 3.58, 21.16], [-14.52, 6.01, 22.8], [-6.23, 3.6, 7.26], [-8.31, 2.41, 8.81], [-6.22, 1.2, 10.28], [-8.31, 2.4, 13.59], [-6.23, 1.2, 15.11], [-8.31, 0.0, 16.63], [-6.22, 1.21, 19.79], [-8.28, 7.19, 21.18], [-8.28, 2.36, 22.81], [-8.3, 0.0, 7.26], [-10.39, 6.01, 8.81], [-8.3, 4.8, 10.28], [-10.39, 6.0, 13.59], [-8.31, 4.8, 15.11], [-10.39, 3.6, 16.63], [-8.3, 4.78, 19.8], [-10.37, 3.56, 21.2], [-10.35, 5.96, 22.79], [-2.07, 3.6, 7.26], [-4.16, 2.41, 8.81], [-2.07, 1.2, 10.28], [-4.15, 2.4, 13.59], [-2.08, 1.2, 15.11], [-4.15, 0.0, 16.63], [-2.08, 1.2, 19.82], [-4.17, 0.01, 21.18], [-4.15, 2.4, 22.82], [-4.15, 0.0, 7.26], [-6.23, 6.01, 8.81], [-4.15, 4.8, 10.28], [-6.23, 6.0, 13.59], [-4.15, 4.8, 15.11], [-6.23, 3.6, 16.63], [-4.16, 4.81, 19.79], [-6.23, 3.61, 21.19], [-6.21, 6.0, 22.82], [-14.54, 3.6, 7.26], [-0.0, 2.41, 8.81], [-14.53, 1.2, 10.28], [-0.0, 2.4, 13.59], [-14.54, 1.2, 15.11], [-16.62, 0.0, 16.63], [-14.55, 1.18, 19.79], [-16.61, 0.02, 21.22], [-0.0, 2.41, 22.82], [-16.61, 0.0, 7.26], [-2.08, 6.01, 8.81], [-16.61, 4.8, 10.28], [-2.08, 6.0, 13.59], [-0.0, 4.8, 15.11], [-2.08, 3.6, 16.63], [-16.61, 4.8, 19.81], [-2.1, 3.61, 21.2], [-2.08, 5.99, 22.82], [-2.8, 2.35, 37.32], [-0.72, 3.24, 37.54], [-2.11, 0.25, 35.19], [-2.8, 2.35, 35.27], [-2.8, 2.35, 33.02], [-4.88, 1.45, 33.02], [-2.11, 0.25, 30.8], [-2.8, 2.35, 30.82], [-2.8, 2.35, 28.64], [-2.11, 0.25, 28.57], [-2.1, 0.25, 26.51], [-2.8, 2.35, 26.27], [-5.57, 3.55, 37.32], [-3.49, 4.44, 37.54], [-4.88, 1.45, 35.19], [-5.57, 3.55, 35.27], [-5.57, 3.55, 33.02], [-7.65, 2.65, 33.02], [-4.88, 1.45, 30.8], [-5.57, 3.55, 30.82], [-5.57, 3.54, 28.64], [-4.88, 1.45, 28.57], [-4.88, 1.44, 26.51], [-5.57, 3.54, 26.27], [-4.18, 6.54, 37.32], [-2.11, 0.25, 37.54], [-3.49, 4.45, 35.19], [-4.18, 6.54, 35.27], [-4.18, 6.55, 33.02], [-6.26, 5.65, 33.02], [-3.49, 4.45, 30.8], [-4.18, 6.55, 30.82], [-4.18, 6.54, 28.64], [-3.49, 4.45, 28.57], [-3.49, 4.45, 26.52], [-4.18, 6.54, 26.26], [-8.34, 4.75, 37.32], [-6.26, 5.64, 37.54], [-7.65, 2.65, 35.19], [-8.34, 4.75, 35.27], [-8.34, 4.75, 33.02], [-10.42, 3.85, 33.02], [-7.65, 2.65, 30.8], [-8.34, 4.75, 30.82], [-8.34, 4.75, 28.64], [-7.65, 2.65, 28.56], [-7.65, 2.65, 26.51], [-8.34, 4.74, 26.26], [-6.95, 0.55, 37.32], [-4.88, 1.45, 37.54], [-6.26, 5.65, 35.19], [-6.95, 0.55, 35.27], [-6.95, 0.55, 33.02], [-9.03, 6.85, 33.02], [-6.26, 5.65, 30.8], [-6.95, 0.55, 30.82], [-6.96, 0.55, 28.64], [-6.26, 5.64, 28.57], [-6.26, 5.64, 26.51], [-6.96, 0.55, 26.27], [-12.49, 2.95, 37.32], [-10.41, 3.84, 37.54], [-11.8, 0.85, 35.19], [-12.49, 2.95, 35.27], [-12.49, 2.95, 33.02], [-14.57, 2.05, 33.02], [-11.8, 0.85, 30.8], [-12.49, 2.95, 30.82], [-12.5, 2.95, 28.64], [-11.8, 0.85, 28.57], [-11.8, 0.84, 26.52], [-12.49, 2.94, 26.27], [-11.11, 5.95, 37.32], [-9.03, 6.84, 37.54], [-10.42, 3.85, 35.19], [-11.11, 5.94, 35.27], [-11.11, 5.95, 33.02], [-13.19, 5.05, 33.02], [-10.42, 3.85, 30.8], [-11.11, 5.95, 30.82], [-11.11, 5.95, 28.64], [-10.42, 3.84, 28.57], [-10.42, 3.84, 26.52], [-11.11, 5.94, 26.27], [-9.72, 1.75, 37.32], [-7.64, 2.65, 37.54], [-9.03, 6.84, 35.19], [-9.72, 1.75, 35.27], [-9.72, 1.75, 33.02], [-11.8, 0.85, 33.02], [-9.03, 6.85, 30.8], [-9.73, 1.75, 30.82], [-9.72, 1.75, 28.64], [-9.03, 6.84, 28.57], [-9.03, 6.85, 26.51], [-9.73, 1.75, 26.26], [-15.26, 4.15, 37.32], [-13.18, 5.04, 37.54], [-14.57, 2.05, 35.19], [-15.26, 4.15, 35.27], [-15.26, 4.15, 33.02], [-0.72, 3.25, 33.02], [-14.57, 2.05, 30.8], [-15.26, 4.15, 30.82], [-15.27, 4.15, 28.64], [-14.57, 2.05, 28.57], [-14.57, 2.05, 26.52], [-15.26, 4.14, 26.27], [-13.88, 7.14, 37.32], [-11.8, 0.85, 37.54], [-13.19, 5.05, 35.19], [-13.88, 7.14, 35.27], [-13.88, 7.15, 33.02], [-15.96, 6.25, 33.02], [-13.18, 5.05, 30.8], [-13.88, 7.14, 30.82], [-13.88, 7.14, 28.64], [-13.19, 5.04, 28.57], [-13.18, 5.04, 26.52], [-13.88, 7.14, 26.27], [-1.41, 5.35, 37.32], [-15.95, 6.24, 37.54], [-0.72, 3.25, 35.19], [-1.41, 5.35, 35.27], [-1.42, 5.35, 33.02], [-3.49, 4.45, 33.02], [-0.72, 3.25, 30.8], [-1.42, 5.35, 30.82], [-1.42, 5.35, 28.63], [-0.72, 3.25, 28.57], [-0.72, 3.25, 26.51], [-1.41, 5.34, 26.27], [-0.03, 1.15, 37.32], [-14.57, 2.05, 37.54], [-15.95, 6.25, 35.19], [-0.03, 1.15, 35.27], [-0.03, 1.15, 33.02], [-2.11, 0.25, 33.02], [-15.96, 6.25, 30.8], [-0.03, 1.15, 30.82], [-0.03, 1.15, 28.64], [-15.96, 6.24, 28.57], [-15.96, 6.24, 26.51], [-0.03, 1.14, 26.27]], "relaxed_positions_A": [[-10.38, 3.6, 7.26], [-12.47, 2.41, 8.81], [-10.38, 1.2, 10.28], [-12.46, 2.4, 13.59], [-10.39, 1.2, 15.11], [-12.46, 0.0, 16.63], [-10.38, 1.19, 19.9], [-12.46, 7.15, 21.31], [-12.47, 2.4, 22.9], [-12.46, 0.0, 7.26], [-14.54, 6.01, 8.81], [-12.46, 4.8, 10.28], [-14.54, 6.0, 13.59], [-12.46, 4.8, 15.11], [-14.54, 3.6, 16.63], [-12.46, 4.77, 19.88], [-14.53, 3.58, 21.31], [-14.53, 6.01, 22.91], [-6.23, 3.6, 7.26], [-8.31, 2.41, 8.81], [-6.22, 1.2, 10.28], [-8.31, 2.4, 13.59], [-6.23, 1.2, 15.11], [-8.31, 0.0, 16.63], [-6.23, 1.23, 19.89], [-8.29, 7.22, 21.34], [-8.3, 2.38, 22.94], [-8.3, 0.0, 7.26], [-10.39, 6.01, 8.81], [-8.3, 4.8, 10.28], [-10.39, 6.0, 13.59], [-8.31, 4.8, 15.11], [-10.39, 3.6, 16.63], [-8.3, 4.8, 19.91], [-10.37, 3.57, 21.35], [-10.38, 5.97, 22.91], [-2.07, 3.6, 7.26], [-4.16, 2.41, 8.81], [-2.07, 1.2, 10.28], [-4.15, 2.4, 13.59], [-2.08, 1.2, 15.11], [-4.15, 0.0, 16.63], [-2.09, 1.19, 19.92], [-4.18, 0.0, 21.34], [-4.14, 2.41, 22.93], [-4.15, 0.0, 7.26], [-6.23, 6.01, 8.81], [-4.15, 4.8, 10.28], [-6.23, 6.0, 13.59], [-4.15, 4.8, 15.11], [-6.23, 3.6, 16.63], [-4.17, 4.81, 19.9], [-6.23, 3.63, 21.33], [-6.21, 6.03, 22.94], [-14.54, 3.6, 7.26], [-0.0, 2.41, 8.81], [-14.53, 1.2, 10.28], [0.0, 2.4, 13.59], [-14.54, 1.2, 15.11], [-16.62, 0.0, 16.63], [-14.54, 1.18, 19.88], [-16.61, 0.01, 21.35], [0.0, 2.38, 22.92], [-16.61, 0.0, 7.26], [-2.08, 6.01, 8.81], [-16.61, 4.8, 10.28], [-2.08, 6.0, 13.59], [0.0, 4.8, 15.11], [-2.08, 3.6, 16.63], [-16.61, 4.79, 19.91], [-2.09, 3.6, 21.35], [-2.07, 5.96, 22.92], [-2.8, 2.35, 37.38], [-0.72, 3.24, 37.6], [-2.11, 0.25, 35.25], [-2.8, 2.34, 35.33], [-2.8, 2.35, 33.08], [-4.88, 1.45, 33.08], [-2.1, 0.25, 30.83], [-2.8, 2.35, 30.88], [-2.8, 2.35, 28.68], [-2.11, 0.25, 28.62], [-2.11, 0.25, 26.55], [-2.8, 2.35, 26.34], [-5.57, 3.54, 37.38], [-3.49, 4.44, 37.6], [-4.88, 1.45, 35.25], [-5.57, 3.54, 35.33], [-5.57, 3.55, 33.08], [-7.65, 2.65, 33.08], [-4.87, 1.45, 30.83], [-5.57, 3.55, 30.88], [-5.57, 3.54, 28.68], [-4.88, 1.45, 28.62], [-4.88, 1.44, 26.55], [-5.57, 3.54, 26.34], [-4.18, 6.54, 37.38], [-2.11, 0.24, 37.6], [-3.49, 4.44, 35.25], [-4.18, 6.54, 35.33], [-4.19, 6.54, 33.08], [-6.26, 5.64, 33.08], [-3.49, 4.45, 30.83], [-4.18, 6.54, 30.88], [-4.18, 6.54, 28.68], [-3.49, 4.44, 28.62], [-3.49, 4.44, 26.55], [-4.18, 6.54, 26.34], [-8.34, 4.74, 37.38], [-6.26, 5.64, 37.6], [-7.65, 2.65, 35.25], [-8.34, 4.74, 35.33], [-8.34, 4.74, 33.08], [-10.42, 3.85, 33.08], [-7.65, 2.65, 30.83], [-8.34, 4.75, 30.88], [-8.34, 4.75, 28.68], [-7.64, 2.65, 28.62], [-7.64, 2.65, 26.55], [-8.34, 4.74, 26.34], [-6.95, 0.55, 37.38], [-4.88, 1.44, 37.6], [-6.26, 5.64, 35.25], [-6.95, 0.55, 35.33], [-6.95, 0.55, 33.08], [-9.03, 6.84, 33.08], [-6.26, 5.65, 30.83], [-6.95, 0.55, 30.88], [-6.95, 0.55, 28.68], [-6.26, 5.64, 28.62], [-6.26, 5.64, 26.55], [-6.95, 0.55, 26.34], [-12.49, 2.95, 37.38], [-10.41, 3.84, 37.6], [-11.8, 0.85, 35.25], [-12.49, 2.94, 35.33], [-12.49, 2.95, 33.08], [-14.57, 2.05, 33.08], [-11.8, 0.85, 30.83], [-12.49, 2.95, 30.88], [-12.49, 2.95, 28.68], [-11.8, 0.85, 28.61], [-11.8, 0.84, 26.55], [-12.49, 2.95, 26.36], [-11.11, 5.94, 37.38], [-9.03, 6.84, 37.6], [-10.42, 3.84, 35.25], [-11.11, 5.94, 35.33], [-11.11, 5.94, 33.08], [-13.19, 5.04, 33.08], [-10.42, 3.84, 30.83], [-11.11, 5.94, 30.88], [-11.11, 5.94, 28.68], [-10.41, 3.84, 28.61], [-10.41, 3.84, 26.55], [-11.11, 5.94, 26.35], [-9.72, 1.75, 37.38], [-7.65, 2.64, 37.6], [-9.03, 6.84, 35.25], [-9.72, 1.75, 35.33], [-9.72, 1.75, 33.08], [-11.8, 0.85, 33.08], [-9.03, 6.84, 30.83], [-9.72, 1.75, 30.88], [-9.72, 1.75, 28.68], [-9.03, 6.84, 28.62], [-9.03, 6.84, 26.55], [-9.72, 1.74, 26.34], [-15.26, 4.14, 37.38], [-13.18, 5.04, 37.6], [-14.57, 2.05, 35.25], [-15.26, 4.14, 35.33], [-15.26, 4.15, 33.08], [-0.72, 3.25, 33.08], [-14.57, 2.05, 30.83], [-15.26, 4.15, 30.88], [-15.26, 4.15, 28.68], [-14.57, 2.05, 28.61], [-14.57, 2.05, 26.55], [-15.26, 4.15, 26.34], [-13.88, 7.14, 37.38], [-11.8, 0.84, 37.6], [-13.19, 5.04, 35.25], [-13.88, 7.14, 35.33], [-13.88, 7.14, 33.08], [-15.96, 6.24, 33.08], [-13.18, 5.05, 30.83], [-13.88, 7.14, 30.88], [-13.88, 7.14, 28.68], [-13.18, 5.04, 28.61], [-13.18, 5.04, 26.55], [-13.88, 7.15, 26.34], [-1.41, 5.34, 37.38], [-15.95, 6.24, 37.6], [-0.72, 3.25, 35.25], [-1.41, 5.34, 35.33], [-1.42, 5.34, 33.08], [-3.49, 4.45, 33.08], [-0.72, 3.25, 30.83], [-1.41, 5.35, 30.88], [-1.41, 5.35, 28.68], [-0.72, 3.25, 28.62], [-0.72, 3.25, 26.55], [-1.41, 5.35, 26.35], [-0.03, 1.15, 37.38], [-14.57, 2.04, 37.6], [-15.95, 6.24, 35.25], [-0.03, 1.15, 35.33], [-0.03, 1.15, 33.08], [-2.11, 0.25, 33.08], [-15.95, 6.24, 30.83], [-0.03, 1.15, 30.88], [-0.03, 1.15, 28.68], [-15.96, 6.25, 28.61], [-15.96, 6.25, 26.55], [-0.03, 1.15, 26.35]], "largest_force_eV_per_A": 0.02}, "notes_on_the_results": {"known_limit": "Against measurements of liquid metals on crystals with a gap, this method's works of separation did worse than predicting no change. They are those of ideal, clean faces, and can be many times the measured ones, above all on diamond, SiC and nitrides. Our DFT code often warns that a k-mesh, which is shifted off Γ, lacks the crystal's symmetry. For 107 bulk crystals with that warning, the HSE06 gaps were within 0.1 eV of VASP's. Its effect on the slabs is untested. ", "warnings": ["Alone, the slab of Cs₂O has states deep in its gap, as a face that isn't fully reconstructed does. Its bare levels, the dipole and the work may therefore be far from a real surface's, and so may the line-up where the crystals hardly bond."]}, "run_times": ["structure search with the learned potential PET-MAD and D3 (216 atoms): 170 s on 16 vCPUs (AMD EPYC).", "r²SCAN+rVV10 potentials and edges of a bulk crystal in our DFT code (3 atoms): 3 s on 16 vCPUs (AMD EPYC).", "HSE06 band edges of a bulk crystal in our DFT code (3 atoms): 13 s on 16 vCPUs (Intel Xeon).", "r²SCAN+rVV10 relaxation of a slab in our DFT code, 2 runs (144 to 216 atoms): 223 to 2,330 s each on 16 vCPUs (Intel Xeon).", "r²SCAN+rVV10 single point of a slab in our DFT code (216 atoms): 558 s on 60 vCPUs (Intel Xeon).", "r²SCAN+rVV10 relaxation of a slab in our DFT code (72 atoms): 400 s on 16 vCPUs (Intel Xeon).", "r²SCAN+rVV10 single point of a slab in our DFT code (72 atoms): 342 s on 16 vCPUs (Intel Xeon).", "r²SCAN+rVV10 single point of a slab in our DFT code (144 atoms): 455 s on 16 vCPUs (Intel Xeon)."]}